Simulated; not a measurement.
{"formula": "Zr2IrP", "space_group": "P2_1/m", "property": "plasma frequency and Fermi velocity", "method": {"name": "r²SCAN", "program": "The DFT code and BoltzTraP2 26.3.1", "known_error": "In our tests on 28 metals, its plasma frequencies missed the measured ones by 13% in the median and were mostly too high, most of all in the magnets Fe and FeSn, at 1.7 and 2.6 times the measured."}, "notes": ["BoltzTraP2 interpolated the bands from 416 irreducible k-points. The sums over the Fermi surface are at 300 K, without spin–orbit coupling. The plasma frequency is Drude's, unscreened. All electrons are taken to have one mean free path λ, which isn't calculated. Correlations that make electrons heavier are left out."], "structure": {"cell": {"a": 5.322, "b": 3.815, "c": 7.6, "beta": 109.48}, "sites": [["Zr", "2e", 0.2076, 0.25, 0.4222], ["Zr", "2e", 0.7265, 0.25, 0.9336], ["Ir", "2e", 0.1334, 0.25, 0.7911], ["P", "2e", 0.6242, 0.25, 0.2954]], "relaxed_in": "r²SCAN", "starting_structure": "a guess, made by putting other elements into another crystal's structure, and relaxing or resizing it with learned potentials"}, "values": {"plasma_frequency_eV": 3.29, "rms_fermi_velocity_1e5_m_per_s": 3.53, "resistivity_times_mean_free_path_1e-16_ohm_m2": 17.7, "lowest_plasma_frequency_eV": 2.66, "highest_plasma_frequency_eV": 3.78, "resistivity_times_mean_free_path_along_best_axis_1e-16_ohm_m2": 14.9, "resistivity_times_mean_free_path_along_worst_axis_1e-16_ohm_m2": 24.1}, "ground_state": {"method": "r²SCAN", "program": "dft", "energy_above_hull_meV_per_atom": 67, "magnetic_order": "none"}, "notes_on_the_results": {"notes": ["The plasma frequency is 3.78 eV at 16° from [101], 3.33 along b and 2.66 at 6° from [10−1], with a root mean square of 3.29. On their own k-mesh, these sums have 0.61 states per eV and atom at the Fermi level.", "The resistivity times λ is 14.9 × 10⁻¹⁶ Ω m² at 22° from the normal to the bc plane, 16.5 along b and 24.1 at 6° from [10−1], with a harmonic mean of 17.7."]}, "run_times": {"this_property": ["r²SCAN single point with band energies, 3 runs (8 atoms, 288 k-points): from 7 s (bands at 158 k-points) to 15 s (bands at 416 k-points) on 16 vCPUs, summing to 35 s.", "BoltzTraP2, band interpolation and Boltzmann transport, 2 runs (8 atoms, 5 bands): 4 s (158 irreducible k-points) and 4 s (416 irreducible k-points) on 4 vCPUs (AMD EPYC).", "Together these used 9.9 vCPU-minutes."]}}